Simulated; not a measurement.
{"reaction": "Ir(C2H4)(acac) + H2O → IrH(C2H4)(acac)(OH)", "what": "Oxidative addition in the gas: the metal inserts into the O–H bond of H2O.", "abbreviations": {"acac": "acetylacetonate, C5H7O2"}, "about": "One reaction of two uncharged molecules in the gas. The first is a precursor for atomic layer or chemical vapour deposition, a fragment of one or the product of its earlier exchanges, and the other a co-reactant, etchant, by-product or radical that it may meet. Such reactions run where doses overlap, and are only analogues of those on a surface. The reaction was listed by rule, so the same pair may react faster in another way, and its molecules may never have been made. Each is taken as a monomer, though some, such as BH3 and many of Al's, dimerise. Formulas show which atoms are joined, and no multiple bonds.", "method": {"program": "PySCF 2.15.1, in Gaussian basis sets with density fitting. Elements beyond Kr have scalar-relativistic core potentials, and lighter ones no relativity.", "search": "The learned potential OrbMol-v2 searched each molecule's shapes, conformers and spins. It sought the path from random guesses with the bonds half made, and by drawing the free molecules together, and followed each saddle down on both sides. Isomers of one complex are taken to interconvert freely.", "structures": "The lowest few forms of each molecule and the lowest path's saddles were relaxed in ωB97X-D3(BJ), in def2-TZVP with def2-SVP on C and H. So were that path's intermediates, and the reactants' complex and the deepest one where the potential binds them by over 34 kJ/mol, in one whole spin. That functional also gave the harmonic vibrations (by finite differences), the dipoles, the Mayer bond orders and the Hirshfeld charges, whose free atoms are spherical, spin-restricted Hartree–Fock ones.", "energies": "Single points on those structures in def2-TZVPD, with no counterpoise correction. ωB97M-V is the main method, and each molecule has the spin that is lowest in it. Open shells are unrestricted, and so is a singlet saddle, pair's complex or molecule with a partly filled d shell, where ωB97X-D3(BJ) finds that lower. Those states were tested for stability only in that functional, from which the others start. The d⁰ molecules of Cr, Ru and Os were tested too, unless a doubt says otherwise, but are taken as open shells only where all four functionals prefer that by 8 kJ/mol or more, since exact exchange favours it. Other singlet molecules are restricted and untested. r²SCAN has no exact exchange, and usually puts barriers too low. Spin–orbit coupling is left out, but for the levels of free O, OH and halogen atoms, which are from separate first-order PBE0 runs in our DFT code.", "thermal_terms": "Ideal gases at 1 bar, of rigid rotors with unscaled harmonic vibrations, each in one conformer. The entropy of modes under about 100 cm⁻¹ is damped by Grimme's formula. All the methods share these terms.", "rates": "Transition-state theory from the free reactants over each saddle, with Eckart's tunnelling. That is in series with their meeting, as hard spheres 5 Å across, and with the products' parting, by detailed balance with such a meeting (or for a single product, with its falling apart at kT/h). They're forward rates, in the limit of high pressure, with any complex in a steady state. An error of 10 kJ/mol changes one eightfold at 300 °C. The shared entropies' error can be tenfold too, and isn't in the spread."}, "known_errors": ["Against measurements on small molecules, ωB97M-V missed three of our five marks. Its reaction enthalpies are off by 7 kJ/mol on average (8%) in 27 cases with no transition metal, which passed, and by 20 (24%) in 14 with one, which missed. Its 16 rates of abstraction are off threefold on average, which passed. Its 12 other rates are off twentyfold, and their changes between like cases by 106%, which missed. The worst are its only two of transition metals: Ti(NMe2)4 with NH3 is ten million times too slow, for no known reason, and Fe(CO)4 with H2, which changes spin, 20,000 times too fast. Its 20 activation energies are off by 7 kJ/mol (42%), which missed. In that order CCSD(T), which lacks that Ti case, is off by 6%, 16%, elevenfold, eightfold and 21%. Four more cases have no calculated rate. Nearly all the rates are of silanes and germanes, and none is of Mo, W, Ru, Rh or Ir, nor of an exchange between centres, a silylation, an addition to an oxo or a transfer of O.", "In 47 random cases with a rate, most of them small, a separate search from other random starts gave one over ten times higher in 1 (2%), by 300,000 times, and over ten times lower in 2.", "DFT refines only the potential's lowest saddle for a stage, unless that fails. "], "molecules": {"Ir(C2H4)(acac)": {"spin": "singlet", "charges_e": ["Ir +0.18"], "dipole_D": 2.6, "symmetry_number": 1}, "H2O": {"spin": "singlet", "reacting_bonds": ["O–H 0.96 Å, order 1.00"], "dipole_D": 2.05, "symmetry_number": 2}, "IrH(C2H4)(acac)(OH)": {"spin": "singlet", "reacting_bonds": ["Ir–O 1.94 Å, order 0.94", "Ir–H 1.53 Å, order 0.96"], "charges_e": ["Ir +0.30"], "dipole_D": 4.07, "symmetry_number": 1}}, "the_parted_bond_in_the_product": "O–H 2.93 Å, order 0.02", "reaction_enthalpy_at_298_K_kJ_mol": {"ωB97M-V": -112.5, "PW6B95-D3(BJ)": -105.8, "PBE0-D3(BJ)": -111.9, "r²SCAN-D4": -134.0, "range": "28.2 kJ/mol, 24% of their mean size", "signs": "agree"}, "of_which_zero_point_kJ_mol": 8.2, "reaction_entropy_at_298_K_J_mol_K": -155.4, "ωB97M-V_reaction_free_energy_at_1_bar_kJ_mol": {"100 °C": -54.5, "200 °C": -38.9, "300 °C": -23.4, "400 °C": -8.1}, "paths": [{"whole_spin": "singlet", "tries": 208, "path": "The lowest found. A lower one may exist.", "stages": [{"saddle_between": "the reactants' complex and the product, by descents on the potential, whose saddle is like this one", "imaginary_mode_cm-1": "1112i", "enthalpy_over_the_free_reactants_at_298_K_kJ_mol": {"ωB97M-V": -42.5, "PW6B95-D3(BJ)": -42.2, "PBE0-D3(BJ)": -50.7, "r²SCAN-D4": -71.9, "range": "29.7 kJ/mol, 57% of their mean size", "signs": "agree"}, "of_which_zero_point_kJ_mol": 1.9, "entropy_at_298_K_J_mol_K": -157.7, "parting": ["O–H 1.40 Å, order 0.31"], "forming": ["Ir–O 2.07 Å, order 0.67", "Ir–H 1.59 Å, order 0.71"], "charge_on_the_first_reactants_atoms_e": 0.07, "structure_Å": "Ir 0.00 0.00 0.00; C 0.13 2.06 -0.33; H -0.81 2.54 -0.01; H 1.04 2.46 0.13; C 0.19 1.40 -1.57; H -0.70 1.35 -2.21; H 1.15 1.32 -2.10; C -1.00 -3.67 2.05; H -0.60 -3.41 3.04; H -0.26 -4.31 1.55; H -1.94 -4.23 2.17; C -1.18 -2.41 1.24; O -0.11 -1.72 1.10; C -2.44 -2.08 0.73; H -3.26 -2.77 0.96; C -2.77 -0.95 -0.04; C -4.20 -0.74 -0.47; H -4.87 -1.53 -0.11; H -4.55 0.24 -0.10; H -4.24 -0.70 -1.57; O -1.97 -0.04 -0.43; O 2.02 0.05 0.43; H 2.17 -0.71 1.00; H 1.35 -0.52 -0.66"}], "lowest_complexes_found": [{"what": "the reactants' complex", "enthalpy_over_the_free_reactants_at_298_K_kJ_mol": {"ωB97M-V": -112.1, "PW6B95-D3(BJ)": -106.3, "PBE0-D3(BJ)": -108.9, "r²SCAN-D4": -113.7, "range": "7.4 kJ/mol, 7% of their mean size", "signs": "agree"}, "entropy_at_298_K_J_mol_K": -143.9, "parting": ["O–H 0.97 Å, order 0.95"], "forming": ["Ir–O 2.14 Å, order 0.40", "Ir–H 2.52 Å, order 0.00"], "charge_on_the_first_reactants_atoms_e": -0.24}]}], "rates": {"°C": [100, 200, 300, 400], "log10_rate_constant_cm3_per_molecule_and_s": {"ωB97M-V": [-9.4, -9.9, -10.4, -10.8], "PW6B95-D3(BJ)": [-9.4, -9.9, -10.4, -10.8], "PBE0-D3(BJ)": [-9.3, -9.4, -9.8, -10.2], "r²SCAN-D4": [-9.3, -9.2, -9.2, -9.2], "range": [0.1, 0.7, 1.2, 1.6]}, "ωB97M-V_log10_chance_per_collision": [-0.1, -0.6, -1.2, -1.7], "ωB97M-V_limited_at_300_°C_by": "a saddle", "ωB97M-V_tunnelling_factor_at_the_highest_saddle": [1.0, 1.0, 1.0, 1.0]}, "doubts": ["A single product has to lose its energy in collisions, so at a reactor's low pressure the rate can be far lower, or the product may fall apart in another way.", "Some of these results are doubtful; see the notes after them."], "notes_on_the_results": {"doubts": ["Its highest saddle lies below the free reactants in electronic energy, where transition-state theory overstates the rate. No barrier was sought on the way into the complex before it."]}, "run_times": ["search over shapes, conformers and spins, with the learned potential OrbMol-v2, 3 runs (3 to 24 atoms): 13 to 168 s each on 4 vCPUs (AMD EPYC, Intel Xeon).", "ωB97X-D3(BJ) relaxations and vibrations, and single points in four functionals, in PySCF (21 atoms): 8,063 s on 8 vCPUs (AMD EPYC).", "ωB97X-D3(BJ) relaxations and vibrations, and single points in four functionals, in PySCF (3 atoms): 18 s on 4 vCPUs (AMD EPYC).", "ωB97X-D3(BJ) relaxations and vibrations, and single points in four functionals, in PySCF (24 atoms): 1,934 s on 16 vCPUs (AMD EPYC).", "search for a reaction's path, with the learned potential OrbMol-v2, 2 runs (24 atoms): 826 to 897 s each on 16 vCPUs (AMD EPYC).", "ωB97X-D3(BJ) saddle search and vibrations, and single points in four functionals, in PySCF (24 atoms): 1,738 s on 16 vCPUs (AMD EPYC).", "ωB97X-D3(BJ) relaxation of a complex, its vibrations, and single points in four functionals, in PySCF (24 atoms): 1,557 s on 16 vCPUs (AMD EPYC)."]}